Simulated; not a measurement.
{"formula": "Ca3Ir(CN)3", "space_group": "P6_3/m", "property": "orbital make-up of the electronic states", "method": {"name": "r²SCAN, with Löwdin's projections of the states", "program": "our DFT code", "known_error": "In our tests on 61 crystals, our DFT code and VASP agreed within 0.05 eV on a centre and 1 point on a share nine times in ten, but another choice of orbitals often changes a share by 10 to 60% of itself, and typically moves a centre by 0.1 eV, or by 0.3 for an early metal's d and 0.7 for a metal's p."}, "notes": ["Our DFT code projects the states on free atoms' orbitals, made orthogonal by Löwdin's method, and our own script averages over energy, so counts and shares are approximate.", "A shell's centre is the mean energy of the middle 80% of its filled states, over all its element's atoms, and its marks are the means around their 10% and 90% points. Its count includes its share of the bonds, so a formally empty shell has one too.", "What a shell has below the lowest energy that is counted, as in the 2s bands of N, O and F, is left out, so its count can be short.", "Energies are from the valence-band top, and states are counted down to −12 eV. A shell may have gaps between its marks, so its centre is a mean and needn't be a level. Weight in a distant band can pull a mark far out, and the centre too.", "The shares of the highest filled and the lowest empty state are means over any states that are degenerate with them. Those within 0.3 eV can differ, since a flatter band nearby can outweigh that state.", "The rest of the states lies in shells that aren't named, such as most elements' outer s, or in no orbital, as between the atoms. Most metals' empty p shells aren't projected on, so their neighbours' counts and shares take in part of that weight.", "The empty d shell of Ca is projected on for the shares, and not for the counts.", "The d shell of Ca is wide enough to take in part of the neighbours' states, so its weight in the filled states can be too high.", "These states are calculated without spin–orbit coupling, which would split Ir 5d."], "values": {"filled_shells": {"Ir 5d": {"electrons_per_atom": 7.8, "centre_eV": -3.57, "lower_mark_eV": -8.6, "upper_mark_eV": -1.7}, "C 2p": {"electrons_per_atom": 2.9, "centre_eV": -6.03, "lower_mark_eV": -9.3, "upper_mark_eV": -2.3}, "N 2p": {"electrons_per_atom": 4.0, "centre_eV": -5.19, "lower_mark_eV": -7.2, "upper_mark_eV": -1.4}}, "shares_within_0.3_eV_of_the_valence_band_top_percent": {"Ca 3d": 32, "N 2p": 28, "C 2p": 23, "Ir 5d": 1, "the rest": 15}, "shares_within_0.3_eV_of_the_conduction_band_bottom_percent": {"Ca 3d": 35, "C 2p": 33, "N 2p": 25, "Ir 5d": 1, "the rest": 6}, "shares_of_the_highest_filled_state_percent": {"N 2p": 30, "Ca 3d": 29, "C 2p": 25, "Ir 5d": 2, "the rest": 15}, "shares_of_the_lowest_empty_state_percent": {"Ca 3d": 38, "C 2p": 33, "N 2p": 24, "the rest": 5}}, "structure": {"cell": {"a": 8.564, "c": 5.067}, "sites": [["Ca", "6h", 0.3566, 0.0626, 0.25], ["Ir", "2c", "1/3", "2/3", 0.25], ["C", "6h", 0.1353, 0.7044, 0.25], ["N", "6h", 0.0185, 0.748, 0.25]], "relaxed_in": "r²SCAN", "starting_structure": "a guess, made by putting other elements into a known structure and scaling its cell"}, "ground_state": {"method": "r²SCAN", "program": "our DFT code", "energy_above_hull_meV_per_atom": 13, "magnetic_order": "none"}, "notes_on_the_results": {"notes": ["The remaining notes are on the crystal's structure and ground state.", "At its size, the gap in r²SCAN is typically 20 to 40% too narrow, by our tests, and can be under half the real one."]}, "run_times": {"this_property": ["Our DFT code, r²SCAN single point with density of states, 2 runs (20 atoms, 96 k-points, 704-point k-mesh for the density of states): 14 to 29 s each on 16 vCPUs (AMD EPYC).", "Of these, the runs added for the analysis of the shells (methods run: r²SCAN) used 7.7 vCPU-minutes.", "Of these, the runs added for the analysis of the band edges (methods run: r²SCAN) used 3.7 vCPU-minutes.", "A calculation may also rest on runs that weren't added for it."]}}